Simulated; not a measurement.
{"property": "segregation of a dopant, solute or vacancy to a planar fault", "host": "BAs", "host_structure": "zinc-blende", "fault": "coherent twin boundary on (1 1 1)", "guest": "Cd on a site of B, at a charge of −1", "series": ["Guests on sites of B at the coherent twin boundary on (1 1 1) in zinc-blende BAs"], "definition": "A segregation energy is that of the cell with the guest at a site, less that with it at the reference, 7.3 Å from the fault's middle. A negative one means that the fault binds the guest. The twin is a rotated one, which keeps the crystal's polarity. The cell has a uniform background of opposite charge, and no free carriers. The record is for this charge alone, which needn't be the stable one. The fault is polar: in r²SCAN an electron's potential energy steps by −0.027 eV across it, as the height rises towards the cation face. So a negative guest lies 0.027 eV higher anywhere below the fault, until free carriers screen the step. Its energies are shifted to count from the crystal on the other side, with the repeated cell's own field taken out. Every method takes r²SCAN's step, so they agree more than they otherwise would. ", "method": "r²SCAN in VASP 6.6.1, with plane waves and PAW, in a fixed periodic cell of 288 sites, in which the faults lie 17 Å apart and the guest 11.7 Å from its images. The learned potential PET-MAD, which knows no charge, relaxed 24 starts, with the guest or its neighbours pushed off each site. r²SCAN relaxed every atom, from each ideal site, shaken and without symmetry. It took the PAW files As, B and Cd, and our own optimiser moved the atoms. Any Bader charges are critic2's, on VASP's grid, and any moments are within the PAW spheres. The plane waves had a cutoff of 400 eV, with Gaussian smearing of 0.01 eV, and energies are taken to zero width. The k-mesh was 2×2×1, shifted off Γ. Each final structure was run with and without spin, unless it had closed shells and a gap of over 0.4 eV, and the lower state kept. HSE06 and PBEsol repeated the main sites as single points on r²SCAN's structures, at 400 and 400 eV. The structures were scaled by 0.998 for PBEsol, which brings the pure host to that functional's own volume. HSE06 began from r²SCAN's spin, at the one k-point (¼, ¼, ¼) and with a coarser grid for the orbitals, and its energies add r²SCAN's change from those to its own mesh and grid. There is no spin–orbit coupling, and no vibration or temperature. Neighbours are listed out to 2.53 Å, or to 1.22 times the nearest one's distance if that is more. The clean fault's and the perfect crystal's values are from smaller cells, with their own meshes and cutoffs. VASP's warning BRMIX is harmless where it comes from starting a charged cell with neutral atoms' densities.", "known_errors": "No segregation energy has been checked against a measurement. Wider or longer cells moved ten guests' energies by 0.003 eV (3%) on average, and at most by 0.019. A search with about three times the starts, and harder shakes, changed one of 32 cases drawn at random by over 0.01 eV: an interstitial H, by 0.08. None of those guests had a lone pair. Any checks and tests that are quoted were made in another program, our DFT code, on like cells. On 33 cases in semiconductors, the two programs' segregation energies differed on average by 0.005 eV (2%) in r²SCAN and 0.004 (2%) in HSE06, and at most by 0.04 of 1.5 eV.", "segregation_energy_on_the_site_nearest_the_fault's_middle_eV": {"r2SCAN": -0.16, "HSE06": -0.149, "PBEsol": -0.151}, "agreement": "The methods agree on the sign. They span 0.011, or 7% of their mean size.", "sites": [{"height_ang": -1.05, "segregation_energy_eV": {"r2SCAN": -0.16, "HSE06": -0.149, "PBEsol": -0.151}, "r2SCAN": {"without_the_guest": {"stacking": "hexagonal", "neighbours_ang": "3 As at 2.073, 1 As at 2.094"}, "neighbours_ang": "4 As at 2.396", "move_off_the_site_ang": 0.04, "bader_charge_e": 0.3, "gap_on_a_mesh_that_misses_the_band_edges_eV": 1.09}}, {"height_ang": 1.74, "segregation_energy_eV": {"r2SCAN": -0.145, "HSE06": -0.134, "PBEsol": -0.134}, "r2SCAN": {"without_the_guest": {"stacking": "cubic", "neighbours_ang": "1 As at 2.069, 3 As at 2.074"}, "neighbours_ang": "1 As at 2.393, 3 As at 2.407", "move_off_the_site_ang": 0.01, "bader_charge_e": 0.3, "gap_on_a_mesh_that_misses_the_band_edges_eV": 1.08}}, {"height_ang": -3.81, "segregation_energy_eV": {"r2SCAN": 0.08}, "r2SCAN": {"without_the_guest": {"stacking": "cubic", "neighbours_ang": "4 As at 2.073"}, "neighbours_ang": "4 As at 2.389", "move_off_the_site_ang": 0.03, "bader_charge_e": 0.3, "gap_on_a_mesh_that_misses_the_band_edges_eV": 1.1}}, {"height_ang": 4.5, "segregation_energy_eV": {"r2SCAN": 0.014}, "r2SCAN": {"without_the_guest": {"stacking": "cubic", "neighbours_ang": "4 As at 2.072"}, "neighbours_ang": "4 As at 2.392", "move_off_the_site_ang": 0.02, "bader_charge_e": 0.3, "gap_on_a_mesh_that_misses_the_band_edges_eV": 1.1}}, {"height_ang": -6.57, "segregation_energy_eV": {"r2SCAN": 0.028}, "r2SCAN": {"without_the_guest": {"stacking": "cubic", "neighbours_ang": "4 As at 2.073"}, "neighbours_ang": "4 As at 2.393", "move_off_the_site_ang": 0.01, "bader_charge_e": 0.3, "gap_on_a_mesh_that_misses_the_band_edges_eV": 1.1}}, {"height_ang": 7.27, "role": "the reference", "stands_at_eV": 0.0, "r2SCAN": {"without_the_guest": {"stacking": "cubic", "neighbours_ang": "4 As at 2.073"}, "neighbours_ang": "4 As at 2.393", "move_off_the_site_ang": 0.01, "bader_charge_e": 0.3, "gap_on_a_mesh_that_misses_the_band_edges_eV": 1.1}}], "clean_fault_r2SCAN": {"energy_mJ_per_m2": 15.7, "expansion_along_the_normal_ang": 0.021, "volume_for_each_site_ang3": 13.73}, "perfect_crystal_r2SCAN": {"space_group": "F-43m (216)", "unstrained_cell_to_which_the_indices_refer": {"a_ang": 4.787, "b_ang": 4.787, "c_ang": 4.787, "alpha": 90.0, "beta": 90.0, "gamma": 90.0}, "bulk_modulus_at_fixed_shape_and_sites_GPa": 142, "unstrained_gap_on_its_own_denser_mesh_eV": 1.4}, "structures_r2SCAN": {"about": "The atoms are those nearest the guest, in Å from it, with z along the fault's normal.", "cell_ang": [[10.154, -5.862, 0.0], [0.0, 11.725, 0.0], [0.0, 0.0, 33.204]], "at_a_height_of_-1.05_ang": ["Cd 0.000 0.000 0.000", "As 0.000 -2.245 -0.834", "As 1.945 1.123 -0.835", "As -1.945 1.123 -0.835", "As 0.001 0.000 2.398", "B 1.711 -3.012 -0.049", "B 1.754 2.988 -0.050", "B 3.464 0.025 -0.050", "B -1.711 -3.012 -0.049", "B -3.464 0.025 -0.049", "B -1.753 2.988 -0.049", "B 1.721 0.994 2.843", "B 0.000 -1.988 2.843", "B -1.721 0.994 2.843", "B 1.746 1.008 -2.860", "B 0.000 -2.016 -2.860", "B -1.746 1.008 -2.860"], "at_the_reference": ["Cd 0.000 0.000 0.000", "As 1.947 1.124 -0.818", "As -1.947 1.124 -0.818", "As 0.000 -2.248 -0.818", "As 0.000 0.000 2.394", "B 1.749 2.988 -0.030", "B -1.721 -0.994 2.835", "B -1.713 -3.008 -0.030", "B 1.715 -3.008 -0.030", "B -3.462 0.020 -0.030", "B -1.747 2.988 -0.030", "B 3.462 0.020 -0.030", "B 1.722 -0.994 2.835", "B 0.000 1.988 2.835", "B 0.001 -2.017 -2.844", "B -1.746 1.009 -2.844", "B 1.747 1.009 -2.844"]}, "run_times": ["r²SCAN relaxation of the perfect crystal, in VASP (2 atoms): 78 s on 16 vCPUs (AMD EPYC).", "r²SCAN relaxation of a fault, with single points of it and of the perfect crystal, in VASP, 2 runs (24 to 52 atoms): 210 to 814 s each on 32 vCPUs (AMD EPYC).", "a search of a guest's sites and forms on the learned potential PET-MAD (288 atoms): 154 s on 16 vCPUs (AMD EPYC).", "r²SCAN runs of the wide cell without a guest, in VASP, 2 runs (288 atoms): 1,060 to 4,587 s each on 32 vCPUs (AMD EPYC, Intel Xeon).", "r²SCAN relaxation and single point of a guest at one site, in VASP, 6 runs (288 atoms): 3,568 to 5,952 s each on 32 vCPUs (AMD EPYC, Intel Xeon).", "HSE06 single points on r²SCAN's structures, in VASP, 3 runs (288 atoms): 4,405 to 5,990 s each on 32 vCPUs (AMD EPYC).", "PBEsol search for the perfect crystal's volume, in VASP (2 atoms): 12 s on 16 vCPUs (AMD EPYC).", "PBEsol single points on r²SCAN's structures, in VASP, 3 runs (288 atoms): 407 to 420 s each on 32 vCPUs (AMD EPYC)."]}